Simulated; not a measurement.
{"series": "Selective deposition: Mo(NtBu)₂(NMe₂)₂ [bis(tert-butylimido)bis(dimethylamido)molybdenum] on a layer of BuPO₃H₂ [butylphosphonic acid] on each surface", "what_changes": "the surface", "about": "These values are gathered from the members' own records, and the series may have further members that aren't given here. A pair of members is compared in the methods that have both. The methods disagree on it if two put it in opposite orders, each by more than any stated margin, and it's otherwise too close to tell if one is within that margin. Signs are counted likewise. A percentage is null where the mean size is within the margin. Agreement between methods doesn't show that they're right.", "quantities": [{"quantity": "the whole precursor's adsorption energy on the full layer, in eV", "methods_and_checks": ["Plane-wave PAW DFT on slabs in the DFT code. Learned potentials proposed the structures, r²SCAN+rVV10 converged them, and any other method is a single point on those. Energies have no zero-point terms. Each member has the fastest of its searched reactions, by transition-state theory at 250 °C and 10 Pa, so the sort can change along the series. A product can fall back until its by-product leaves, or until a further step uses it up, which is assumed to take a second. An H atom that splits off an arriving molecule on a metal is assumed not to return. The layer is one packing in a small periodic cell, on an ideal slab, and a missing molecule repeats in every cell. A real layer has a range of gaps, and boundaries and dirt, and can spread aside to make room. A co-reactant can also change it, as by hydrolysing a silane's remaining ligands. So these numbers don't say whether a real film grows. No barrier in a layer has been checked against a measurement. Forty cases on layers were searched again, from another seed and with twice the effort. In r²SCAN+rVV10, 76 bound states moved by 0.06 eV on average (5% of the binding), and three were lower by 0.2 to 0.9 eV. 126 reactions' tops moved by 0.15 eV (13% of their mean distance from the gas's level): 12 were lower by 0.2 to 1.3 eV, and 14 higher by 0.2 to 1.0. So the fastest rate at 250 °C moved over a hundredfold on 17 of 75 faces. Both searches share their potentials and their rules for sites, and can miss the same path. These are calculated steps on ideal slabs, and no forecast of whether or where a film grows, even where the methods agree. A rule that we built on such steps called 22 of 50 published cases of selective deposition rightly (44%), where always saying “no selectivity” gets 25."], "members": [{"member": "amorphous Al₂O₃ with 7.2 OH per nm²", "r²SCAN+rVV10": -0.79, "rev-vdW-DF2": -0.72, "optB88-vdW": -1.14, "HSE06-D3(BJ)": -0.8, "ωB97M-V": -0.91}, {"member": "amorphous SiO₂ with 4.1 OH per nm²", "r²SCAN+rVV10": -0.94, "rev-vdW-DF2": -0.87, "optB88-vdW": -1.36, "HSE06-D3(BJ)": -0.99, "ωB97M-V": -1.07}]}, {"quantity": "the energy of the fastest reaction's top on the full layer, from the reactants, in eV"}, {"quantity": "the whole precursor's adsorption energy on the layer with one molecule missing, in eV", "methods_and_checks": ["Plane-wave PAW DFT on slabs in the DFT code. Learned potentials proposed the structures, r²SCAN+rVV10 converged them, and any other method is a single point on those. Energies have no zero-point terms. Each member has the fastest of its searched reactions, by transition-state theory at 250 °C and 10 Pa, so the sort can change along the series. A product can fall back until its by-product leaves, or until a further step uses it up, which is assumed to take a second. An H atom that splits off an arriving molecule on a metal is assumed not to return. The layer is one packing in a small periodic cell, on an ideal slab, and a missing molecule repeats in every cell. A real layer has a range of gaps, and boundaries and dirt, and can spread aside to make room. A co-reactant can also change it, as by hydrolysing a silane's remaining ligands. So these numbers don't say whether a real film grows. No barrier in a layer has been checked against a measurement. Forty cases on layers were searched again, from another seed and with twice the effort. In r²SCAN+rVV10, 76 bound states moved by 0.06 eV on average (5% of the binding), and three were lower by 0.2 to 0.9 eV. 126 reactions' tops moved by 0.15 eV (13% of their mean distance from the gas's level): 12 were lower by 0.2 to 1.3 eV, and 14 higher by 0.2 to 1.0. So the fastest rate at 250 °C moved over a hundredfold on 17 of 75 faces. Both searches share their potentials and their rules for sites, and can miss the same path. These are calculated steps on ideal slabs, and no forecast of whether or where a film grows, even where the methods agree. A rule that we built on such steps called 22 of 50 published cases of selective deposition rightly (44%), where always saying “no selectivity” gets 25."], "members": [{"member": "amorphous Al₂O₃ with 7.2 OH per nm²", "r²SCAN+rVV10": -0.92, "rev-vdW-DF2": -0.78, "optB88-vdW": -1.28, "HSE06-D3(BJ)": -0.88, "ωB97M-V": -1.07}, {"member": "amorphous SiO₂ with 4.1 OH per nm²", "r²SCAN+rVV10": -1.0, "rev-vdW-DF2": -0.96, "optB88-vdW": -1.58, "HSE06-D3(BJ)": -1.08, "ωB97M-V": -1.21}]}, {"quantity": "the energy of the fastest reaction's top on the layer with one molecule missing, from the reactants, in eV"}]}